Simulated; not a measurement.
{"formula": "Ac4TiO4Se4", "space_group": "C2/m", "property": "effective masses", "method": {"name": "r²SCAN without spin–orbit coupling or phonons, as the bare bands' conductivity masses, averaged over each edge's carriers at 300 K", "program": "The DFT code and BoltzTraP2 26.3.1", "known_error": "In our tests against HSE06 with spin–orbit coupling, r²SCAN's mean masses were 8% off for the electrons of 12 semiconductors and 13% off for the holes of nine, which were mostly too light."}, "notes": ["A carrier's mass is the harmonic mean over directions.", "The distance to the next band is the least at one k-point, among the states within 0.1 eV of the edge.", "Spin–orbit coupling on its heavy atoms can change the masses markedly.", "Values are capped at 50 mₑ. A heavier mass is only rough, and the interpolation's noise can make it far too light.", "Coordinates of k are in the reciprocal axes of the conventional cell."], "caution": "Some of these results are doubtful; see the notes after them.", "structure": {"cell": {"a": 17.13, "b": 4.043, "c": 10.285, "beta": 118.02}, "sites": [["Ac", "4i", 0.2251, 0, 0.3195], ["Ac", "4i", 0.4771, 0, 0.6744], ["Ti", "2a", 0, 0, 0], ["O", "4i", 0.0483, 0, 0.2067], ["O", "4i", 0.3179, 0, 0.5916], ["Se", "4i", 0.1147, 0, 0.6269], ["Se", "4i", 0.3898, 0, 0.9807]], "relaxed_in": "r²SCAN", "starting_structure": "a guess, made by putting other elements into another crystal's structure, and relaxing or resizing it with learned potentials"}, "values": {"electron_mass_mₑ": 0.98, "electron_masses_by_direction_mₑ": {"along b": 0.33, "at 12° from the normal to the bc plane": 26, "at 12° from c": "over 50"}, "electron_density_of_states_mass_mₑ": 3.9, "effective_density_of_conduction_states_at_300_K_per_cm3": 1.9e+20, "conduction_bottom_at": "Γ", "distance_to_the_next_conduction_band_eV": 1.17, "hole_mass_mₑ": 1.7, "hole_masses_by_direction_mₑ": {"at 6° from the normal to the bc plane": 0.7, "along b": 6.1, "at 6° from c": 6.3}, "hole_density_of_states_mass_mₑ": 3.8, "effective_density_of_valence_states_at_300_K_per_cm3": 1.9e+20, "valence_top_at": "zone-boundary point k = (1, 0, 0)", "distance_to_the_next_valence_band_eV": 0.11}, "ground_state": {"method": "r²SCAN", "program": "dft", "energy_above_hull_meV_per_atom": 41, "magnetic_order": "none"}, "notes_on_the_results": {"notes": ["Electrons, whose edge lies at Γ: 0.33 mₑ along b, 26.1 at 12° from the normal to the bc plane and 200 at 12° from c, with a harmonic mean of 0.98. Their density-of-states mass, with all bands and valleys, is 3.90 mₑ. At the edge's own wavevector, the next band lies 1.26 eV higher. Among the states within 0.1 eV of the edge, that vertical distance falls to about 1.17 eV.", "HSE06 puts the conduction bottom at zone-boundary point k = (0, 0, 0.5), so the electrons' masses may differ from these.", "With spin–orbit coupling the valence top is at Γ, so the holes' masses may differ from these.", "The remaining notes are on the crystal's structure and ground state.", "At its size, the gap in r²SCAN is typically 20 to 40% too narrow, by our tests, and can be under half the real one."]}, "run_times": {"this_property": ["r²SCAN single point with band energies, 5 runs (13 atoms, 81 k-points): from 21 s (bands at 58 k-points) to 55 s (bands at 256 k-points) on 16 vCPUs (Intel Xeon), summing to 3.6 min.", "r²SCAN single point with band energies, 2 runs (13 atoms, 81 k-points): 75 s (bands at 1 k-point) and 87 s (bands at 18 k-points) on 4 vCPUs (Intel Xeon).", "BoltzTraP2, band interpolation and Boltzmann transport (13 atoms, 5 bands, 586 irreducible k-points): 38 s on 4 vCPUs (AMD EPYC).", "Together these used 71 vCPU-minutes."]}}